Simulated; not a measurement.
{"material": "P4₁32 Ta₃Al₂C(110) on P2₁/c HfO₂(10-1)", "family": "metals on semiconductors and insulators", "design": {"substrate": "HfO2", "film": "Ta3Al2C", "fit": 1}, "method": "One abrupt interface between two stoichiometric slabs in vacuum, at 0 K, with the film strained to the substrate. Indices are on the axes of each space group's standard setting. Each crystal was relaxed beforehand in r²SCAN+rVV10 in VASP. The learned potential PET-MAD ranked its faces and endings, and with D3 chose the arrangement, and but for magnetic metals and some other magnets set the film's thinning and inner displacements and each slab's far face, which DFT holds as they are. r²SCAN+rVV10 in our DFT code (PAW, 480 eV, dipole correction) relaxed up to 6 Å on each side of the interface, and the same atoms of each slab alone, for up to three pairs of endings. The values are those of the pair with the highest work of separation less the cost of its two cuts, which is the potential's less what the bare slabs gain in DFT. Band edges are those of the unstrained bulk crystals in HSE06, plus any spin–orbit shift from r²SCAN in VASP, lined up by the atoms' potentials in each slab's middle, and followed to the interface along any field there.", "check_against_measurements": {"summary": "The barriers were compared with published measurements on 249 pairs, whatever face was measured and with a pair's two barriers related by its measured gap, and were 0.45 eV off for electrons and 0.53 for holes (root mean square), with the largest misses on wide gaps. Their differences between two substrates under one metal beat predicting none, though for electrons only narrowly without the gaps of over 5 eV, but those between two metals on one substrate didn't: they were 0.44 eV off against 0.38, though 70% of those measured at 0.2 eV or more had the right sign. The works were compared with those of 62 pairs, mostly from liquid drops on ceramics or glass and then raised by 28% (the median by which the solid metals' calculated surface energies exceed their liquids' measured surface tensions), and were 0.76 J/m² too high on average, most of all on nitrides, SiC and diamond, and their differences were worse than predicting none (1.04 against 0.54 J/m²). The dipole is unchecked. Where two metals' barriers were calculated to differ by 0.65 eV or more, the measured difference was typically a third of that, so a ranking of metals is the calculation's, and may not hold in real contacts. The 25 electron barriers that were calculated at 0.6 eV or less, with 1.5 eV or more for holes, were 0.5 eV too low on average. About a fifth of the library was added after this comparison: most of its magnets, ordered alloys and semimetals, every crystal of over 24 atoms, and those with Pr, Nd or a noble gas. Eleven electron barriers with those metals, seven of them Cr's, were then 0.77 eV off, or 0.43 without Cr on BN, which was 2.2 eV too low. Three more were stopped unfinished.", "properties": {"electron barrier": {"bar": "missed, with an error in a change of substrate of 0.63 eV, against a bar of 0.40 and 1.31 for predicting no change", "least_change_taken_as_resolved": "0.65 eV"}, "hole barrier": {"bar": "missed, with an error in a change of substrate of 0.80 eV, against a bar of 0.40 and 1.71 for predicting no change", "least_change_taken_as_resolved": "0.8 eV"}}, "failed": {"a barrier's change between two metals on one substrate": "an error of 0.44 eV, against a bar of 0.40 and 0.38 for predicting no change", "work of separation": "an error in a change of 1.04 J/m², against a bar of 0.45 and 0.54 for predicting no change"}}, "known_limit": "Against measurements of liquid metals on crystals with a gap, this method's works of separation did worse than predicting no change. They are those of ideal, clean faces, and can be many times the measured ones, above all on diamond, SiC and nitrides.", "warnings": ["Nothing tests how far the two crystals would react in time, or whether this interface could be grown. Other faces, endings or oxygen contents can give very different values."], "caution": "Some of these results are doubtful; see the notes after them.", "substrate": {"formula": "HfO2", "space_group": "P2_1/c", "lattice_lengths_A": [5.093, 5.17, 5.267], "face": "(10-1)", "cells_in_the_ending": 1, "outer_planes_before_relaxing": "O, HfO at 0.7 Å, HfO at 1.1 Å, O₂ at 1.9 Å (the cut goes through a plane of O₂, and leaves it partly filled, with O)", "on_the_relaxed_bare_face": "each element's outermost atom lies at a depth of 0.0 Å for O and 1.0 Å for Hf", "hse06_gap_eV": 5.67, "r2scan_rvv10_gap_without_spin_orbit_coupling_eV": 4.57, "spin_orbit_coupling_included": true, "bare_ionisation_energy_eV": 7.58, "bare_electron_affinity_eV": 1.91}, "film": {"formula": "Ta3Al2C", "space_group": "P4_132", "lattice_lengths_A": [7.043, 7.043, 7.043], "face": "(110)", "cells_in_the_ending": 1, "outer_planes_before_relaxing": "Al₂C, Ta₂ at 0.4 Å, Ta at 0.8 Å, Ta₂C₂ at 1.2 Å", "on_the_relaxed_bare_face": "each element's outermost atom lies at a depth of 0.0 Å for Al, 0.0 Å for C and 0.4 Å for Ta", "note": "The lattice lengths are the unstrained crystal's, and the bare levels the strained film's.", "bare_work_function_eV": 4.23}, "fit": "1 cell of Ta₃Al₂C(110) on 2 of HfO₂(10-1), with [001] along [101], in 69.3 Å² and 192 atoms; the film is strained by +3.8% and −4.9% in the plane and +0.9% along its normal", "values": {"electron_barrier_eV": 1.79, "hole_barrier_eV": 3.87, "work_of_separation_J_per_m2": 2.15, "shortest_distance_across_A": 1.86, "interface_dipole_eV": 0.53}, "standard_errors": {"work_of_separation_J_per_m2": 0.25, "electron_barrier_eV": 0.22, "hole_barrier_eV": 0.22, "interface_dipole_eV": 0.22, "shortest_distance_across_A": 0.01}, "definitions": {"electron_barrier_eV": "The substrate's conduction edge less the Fermi level.", "hole_barrier_eV": "The Fermi level less the substrate's valence edge.", "work_of_separation_J_per_m2": "The energy to part the interface into two relaxed slabs, with the film still strained.", "shortest_distance_across_A": "The shortest distance between an atom of the substrate and one of the film.", "interface_dipole_eV": "How far joining raises the film's levels against the substrate's, from where a common vacuum level puts them.", "standard_errors": "Rough allowances for tied endings, a field in a slab, charge in r²SCAN's bands or a semimetal's gap on the k-mesh. They aren't statistical, and leave out the method's own error."}, "search": ["the learned potential PET-MAD, with D3's dispersion, relaxed 48 placings of 3 pairs of endings, and has a work of separation of 2.03 J/m² for this one", "HfO₂ ends, before relaxing and in one cell of its face, in O, HfO at 0.7 Å, HfO at 1.1 Å, O₂ at 1.9 Å (the cut goes through a plane of O₂, and leaves it partly filled, with O)", "Ta₃Al₂C ends, before relaxing and in one cell of its face, in Al₂C, Ta₂ at 0.4 Å, Ta at 0.8 Å, Ta₂C₂ at 1.2 Å", "Ta₃Al₂C is chiral, and the search may have laid it in either hand"], "other_endings": ["in the same DFT with Ta₃Al₂C ending in Ta₂Al₂, Ta₂Al₂ at 1.0 Å, Al₂C at 1.8 Å, Ta₂ at 2.2 Å, which ranks 0.02 J/m² behind: electron barrier 1.60 eV, hole barrier 4.07 eV, dipole +0.54 eV and work of separation 2.09 J/m², with a bare work function of 4.05 eV for Ta₃Al₂C and Al–O nearest across (its joined cell's furthest atom, of Ta, moved 0.58 Å)", "in the same DFT with Ta₃Al₂C ending in Ta₂Al₂, Al₂C at 0.8 Å, Ta₂ at 1.2 Å, Ta at 1.6 Å, which ranks 0.34 J/m² behind: electron barrier 1.34 eV, hole barrier 4.32 eV, dipole +0.96 eV and work of separation 1.65 J/m², with a bare work function of 4.22 eV for Ta₃Al₂C and Al–O nearest across (its joined cell's furthest atom, of O, moved 0.52 Å)", "another pair of endings ties with the first, in this ranking or in the potential's alone, so its values could have come first"], "bonding": "shortest distance across 1.86 Å (Al–O, the film's atom first); contacts within 1.17 times their covalent radii and 0.7 Å of both atoms' shortest: Al–O 5.8 per nm² at 1.86–1.91 Å, Ta–O 4.3 per nm² at 1.94–2.26 Å, C–Hf 4.3 per nm² at 2.22–2.68 Å, Ta–Hf 1.4 per nm² at 2.90 Å", "structure": {"cell_A": [[0.0, 6.701, 0.0], [-10.341, 0.0, 0.0], [0.0, 0.0, 48.0]], "symbols": "O Hf O O Hf O O Hf O O Hf O O Hf O O Hf O O Hf O O Hf O O Hf O O Hf O O Hf O O Hf O O Hf O O Hf O O Hf O O Hf O O Hf O O Hf O O Hf O O Hf O O Hf O O Hf O O Hf O O Hf O O Hf O O Hf O O Hf O O Hf O O Hf O O Hf O O Hf O O Hf O O Hf O O Hf O O Hf O O Hf O O Hf O O Hf O O Hf O O Hf O Al Al Ta Ta Ta Ta Al Al Al Al C Ta Ta Ta Ta Ta C C Ta Ta Ta Al Al C Al Al Ta Ta Ta Ta Al Al Al Al C Ta Ta Ta Ta Ta C C Ta Ta Ta Al Al C Al Al Ta Ta Ta Ta Al Al Al Al C Ta Ta Ta Ta Ta C C Ta Ta Ta Al Al C", "substrate_atoms": 120, "positions_from_the_learned_potential_A": [[-0.41, 5.87, 6.53], [-0.17, 0.94, 7.46], [-1.22, 2.89, 7.43], [-3.94, 2.55, 7.65], [-5.08, 4.4, 7.84], [-4.2, 6.37, 8.48], [-1.67, 0.72, 8.69], [-2.43, 2.69, 9.13], [-1.32, 4.68, 9.34], [-3.84, 4.21, 9.67], [-2.79, 6.15, 9.89], [-3.46, 1.39, 10.41], [-0.88, 2.51, 10.61], [-0.22, 4.4, 11.25], [-1.24, 6.39, 11.4], [-3.92, 5.92, 11.67], [-4.96, 1.22, 11.78], [-4.32, 3.14, 12.44], [-1.74, 4.24, 12.6], [-2.37, 6.17, 13.24], [-1.33, 1.45, 13.38], [-3.84, 0.97, 13.64], [-2.8, 2.94, 13.78], [-3.43, 4.88, 14.42], [-0.85, 5.98, 14.58], [-0.21, 1.21, 15.21], [-1.25, 3.19, 15.35], [-3.92, 2.71, 15.62], [-4.96, 4.68, 15.76], [-4.32, 6.62, 16.39], [-1.74, 1.02, 16.55], [-2.37, 2.96, 17.19], [-1.33, 4.93, 17.33], [-3.84, 4.45, 17.59], [-2.8, 6.43, 17.73], [-3.43, 1.66, 18.37], [-0.85, 2.76, 18.53], [-0.21, 4.7, 19.16], [-1.25, 6.67, 19.3], [-3.92, 6.19, 19.57], [-4.96, 1.47, 19.71], [-4.32, 3.4, 20.34], [-1.74, 4.5, 20.5], [-2.39, 6.43, 21.13], [-1.34, 1.68, 21.31], [-3.85, 1.23, 21.58], [-2.8, 3.21, 21.65], [-3.47, 5.11, 22.36], [-0.95, 6.25, 22.6], [-0.19, 1.45, 23.14], [-1.24, 3.37, 23.26], [-3.86, 2.92, 23.59], [-5.01, 4.93, 23.73], [-4.31, 0.14, 24.43], [-1.62, 1.26, 24.74], [-2.38, 3.17, 25.0], [-1.42, 5.02, 25.23], [-3.91, 4.53, 25.62], [-2.76, 6.49, 25.71], [-3.47, 1.99, 26.46], [-5.58, 5.87, 6.53], [-5.34, 0.94, 7.46], [-6.39, 2.89, 7.43], [-9.11, 2.55, 7.65], [-10.25, 4.4, 7.84], [-9.37, 6.37, 8.48], [-6.84, 0.72, 8.69], [-7.6, 2.69, 9.13], [-6.49, 4.68, 9.34], [-9.01, 4.21, 9.67], [-7.96, 6.15, 9.89], [-8.63, 1.39, 10.41], [-6.05, 2.51, 10.61], [-5.39, 4.4, 11.25], [-6.41, 6.39, 11.4], [-9.09, 5.92, 11.67], [-10.13, 1.22, 11.78], [-9.49, 3.14, 12.44], [-6.91, 4.24, 12.6], [-7.54, 6.17, 13.24], [-6.5, 1.45, 13.38], [-9.01, 0.97, 13.64], [-7.97, 2.94, 13.78], [-8.6, 4.88, 14.42], [-6.02, 5.98, 14.58], [-5.38, 1.21, 15.21], [-6.42, 3.19, 15.35], [-9.09, 2.71, 15.62], [-10.13, 4.68, 15.76], [-9.49, 6.62, 16.39], [-6.91, 1.02, 16.55], [-7.54, 2.96, 17.19], [-6.5, 4.93, 17.33], [-9.01, 4.45, 17.59], [-7.97, 6.43, 17.73], [-8.6, 1.66, 18.37], [-6.02, 2.76, 18.53], [-5.38, 4.7, 19.16], [-6.42, 6.67, 19.3], [-9.09, 6.19, 19.57], [-10.13, 1.47, 19.71], [-9.49, 3.4, 20.34], [-6.91, 4.5, 20.5], [-7.55, 6.44, 21.12], [-6.5, 1.69, 21.3], [-9.03, 1.23, 21.57], [-7.97, 3.22, 21.65], [-8.65, 5.14, 22.27], [-6.05, 6.25, 22.57], [-5.37, 1.46, 23.11], [-6.38, 3.43, 23.24], [-9.05, 3.04, 23.5], [-10.13, 4.95, 23.67], [-9.39, 0.14, 24.16], [-6.88, 1.39, 24.49], [-7.67, 3.24, 25.1], [-6.64, 5.1, 25.14], [-9.17, 4.8, 25.58], [-7.88, 6.68, 25.52], [-9.24, 2.09, 25.81], [-0.72, 5.11, 41.47], [-3.25, 4.38, 41.47], [-8.06, 5.86, 41.27], [-6.27, 3.63, 41.27], [-1.04, 2.5, 40.45], [-2.94, 0.29, 40.46], [-8.41, 1.84, 40.57], [-5.9, 0.94, 40.57], [-10.3, 0.11, 39.7], [-4.02, 2.68, 39.71], [-7.15, 4.75, 39.79], [-9.35, 4.19, 39.36], [-4.96, 5.3, 39.36], [-1.99, 4.75, 38.87], [-7.62, 6.41, 38.48], [-6.7, 3.09, 38.48], [-0.68, 3.06, 38.46], [-3.3, 6.44, 38.46], [-1.98, 1.39, 37.98], [-5.01, 0.85, 37.58], [-9.3, 1.94, 37.58], [-4.01, 3.43, 37.23], [-10.3, 6.06, 37.23], [-7.16, 1.4, 37.2], [-5.89, 5.11, 36.53], [-8.42, 4.39, 36.53], [-2.91, 5.89, 36.37], [-1.06, 3.61, 36.37], [-6.24, 2.53, 35.56], [-8.07, 0.27, 35.56], [-3.25, 1.75, 35.41], [-0.71, 1.04, 35.4], [-5.14, 0.09, 34.7], [-9.17, 2.71, 34.69], [-1.98, 4.75, 34.75], [-4.15, 4.2, 34.34], [-10.16, 5.29, 34.33], [-7.16, 4.75, 33.91], [-2.45, 6.42, 33.46], [-1.52, 3.08, 33.45], [-5.83, 3.08, 33.46], [-8.48, 6.42, 33.46], [-7.15, 1.4, 33.0], [-10.17, 0.85, 32.58], [-4.14, 1.94, 32.58], [-9.18, 3.44, 32.24], [-5.13, 6.06, 32.23], [-1.99, 1.38, 32.13], [-0.73, 5.11, 31.49], [-3.24, 4.41, 31.5], [-8.05, 5.89, 31.38], [-6.25, 3.62, 31.37], [-1.06, 2.54, 30.52], [-2.94, 0.27, 30.45], [-8.46, 1.72, 30.43], [-5.86, 1.07, 30.42], [-10.34, 0.03, 29.58], [-3.99, 2.76, 29.67], [-7.13, 4.75, 29.7], [-9.26, 4.16, 29.44], [-5.03, 5.33, 29.37], [-1.99, 4.76, 28.88], [-7.66, 6.46, 28.56], [-6.73, 2.99, 28.51], [-0.58, 3.24, 28.25], [-3.31, 6.28, 28.09], [-1.94, 1.47, 28.1], [-4.97, 0.95, 27.79], [-9.34, 1.89, 27.69], [-4.33, 3.76, 27.24], [-9.98, 5.46, 27.17], [-7.0, 1.33, 27.21]], "relaxed_positions_A": [[-0.41, 5.87, 6.53], [-0.17, 0.94, 7.46], [-1.22, 2.89, 7.43], [-3.94, 2.55, 7.65], [-5.08, 4.4, 7.84], [-4.2, 6.37, 8.48], [-1.67, 0.72, 8.69], [-2.43, 2.69, 9.13], [-1.32, 4.68, 9.34], [-3.84, 4.21, 9.67], [-2.79, 6.15, 9.89], [-3.46, 1.39, 10.41], [-0.88, 2.51, 10.61], [-0.22, 4.4, 11.25], [-1.24, 6.39, 11.4], [-3.92, 5.92, 11.67], [-4.96, 1.22, 11.78], [-4.32, 3.14, 12.44], [-1.74, 4.24, 12.6], [-2.37, 6.17, 13.24], [-1.33, 1.45, 13.38], [-3.84, 0.97, 13.64], [-2.8, 2.94, 13.78], [-3.43, 4.88, 14.42], [-0.85, 5.98, 14.58], [-0.21, 1.21, 15.21], [-1.25, 3.19, 15.35], [-3.92, 2.71, 15.62], [-4.96, 4.68, 15.76], [-4.32, 6.62, 16.39], [-1.74, 1.02, 16.55], [-2.37, 2.96, 17.19], [-1.33, 4.93, 17.33], [-3.84, 4.45, 17.59], [-2.8, 6.43, 17.73], [-3.43, 1.66, 18.37], [-0.85, 2.76, 18.53], [-0.21, 4.7, 19.16], [-1.25, 6.67, 19.3], [-3.92, 6.19, 19.57], [-4.96, 1.47, 19.71], [-4.32, 3.4, 20.34], [-1.74, 4.5, 20.5], [-2.35, 6.45, 21.15], [-1.33, 1.72, 21.31], [-3.83, 1.23, 21.54], [-2.78, 3.21, 21.69], [-3.39, 5.16, 22.35], [-0.83, 6.25, 22.49], [-0.24, 1.5, 23.23], [-1.31, 3.48, 23.29], [-3.9, 2.96, 23.55], [-4.97, 4.88, 23.6], [-4.51, 0.1, 24.39], [-1.98, 1.16, 24.34], [-2.28, 3.07, 25.19], [-1.26, 5.21, 25.44], [-3.84, 4.61, 25.6], [-2.9, 6.58, 25.59], [-3.76, 1.88, 26.18], [-5.58, 5.87, 6.53], [-5.34, 0.94, 7.46], [-6.39, 2.89, 7.43], [-9.11, 2.55, 7.65], [-10.25, 4.4, 7.84], [-9.37, 6.37, 8.48], [-6.84, 0.72, 8.69], [-7.6, 2.69, 9.13], [-6.49, 4.68, 9.34], [-9.01, 4.21, 9.67], [-7.96, 6.15, 9.89], [-8.63, 1.39, 10.41], [-6.05, 2.51, 10.61], [-5.39, 4.4, 11.25], [-6.41, 6.39, 11.4], [-9.09, 5.92, 11.67], [-10.13, 1.22, 11.78], [-9.49, 3.14, 12.44], [-6.91, 4.24, 12.6], [-7.54, 6.17, 13.24], [-6.5, 1.45, 13.38], [-9.01, 0.97, 13.64], [-7.97, 2.94, 13.78], [-8.6, 4.88, 14.42], [-6.02, 5.98, 14.58], [-5.38, 1.21, 15.21], [-6.42, 3.19, 15.35], [-9.09, 2.71, 15.62], [-10.13, 4.68, 15.76], [-9.49, 6.62, 16.39], [-6.91, 1.02, 16.55], [-7.54, 2.96, 17.19], [-6.5, 4.93, 17.33], [-9.01, 4.45, 17.59], [-7.97, 6.43, 17.73], [-8.6, 1.66, 18.37], [-6.02, 2.76, 18.53], [-5.38, 4.7, 19.16], [-6.42, 6.67, 19.3], [-9.09, 6.19, 19.57], [-10.13, 1.47, 19.71], [-9.49, 3.4, 20.34], [-6.91, 4.5, 20.5], [-7.55, 6.44, 21.14], [-6.49, 1.69, 21.26], [-9.02, 1.22, 21.55], [-7.96, 3.18, 21.65], [-8.59, 5.15, 22.34], [-5.98, 6.19, 22.42], [-5.34, 1.46, 23.07], [-6.4, 3.42, 23.22], [-9.07, 2.98, 23.44], [-10.15, 4.92, 23.61], [-9.53, 0.18, 24.33], [-7.01, 1.26, 24.21], [-7.66, 3.09, 25.06], [-6.41, 4.95, 25.26], [-8.98, 4.74, 25.37], [-7.84, 6.58, 25.41], [-10.56, 2.6, 25.47], [-1.4, 5.39, 41.26], [-3.94, 4.66, 41.25], [-8.75, 6.14, 41.05], [-6.96, 3.9, 41.05], [-1.72, 2.77, 40.24], [-3.62, 0.57, 40.24], [-9.1, 2.12, 40.35], [-6.58, 1.22, 40.35], [-10.98, 0.39, 39.49], [-4.7, 2.95, 39.49], [-7.84, 5.03, 39.57], [-10.03, 4.47, 39.14], [-5.64, 5.58, 39.14], [-2.67, 5.02, 38.66], [-8.3, 6.68, 38.26], [-7.38, 3.37, 38.26], [-1.36, 3.33, 38.24], [-3.98, 6.72, 38.24], [-2.67, 1.67, 37.77], [-5.7, 1.13, 37.37], [-9.98, 2.22, 37.37], [-4.69, 3.71, 37.01], [-10.99, 6.34, 37.01], [-7.84, 1.68, 36.99], [-6.58, 5.38, 36.31], [-9.1, 4.66, 36.31], [-3.6, 6.16, 36.15], [-1.74, 3.89, 36.15], [-6.93, 2.81, 35.35], [-8.75, 0.54, 35.34], [-3.93, 2.03, 35.19], [-1.4, 1.32, 35.19], [-5.82, 0.36, 34.48], [-9.85, 2.98, 34.48], [-2.67, 5.03, 34.53], [-4.83, 4.48, 34.12], [-10.84, 5.57, 34.11], [-7.84, 5.03, 33.69], [-3.13, 6.7, 33.24], [-2.21, 3.35, 33.24], [-6.51, 3.35, 33.24], [-9.17, 6.7, 33.24], [-7.84, 1.68, 32.79], [-10.85, 1.13, 32.36], [-4.82, 2.22, 32.36], [-9.85, 3.71, 32.0], [-5.83, 6.35, 31.99], [-2.67, 1.66, 31.91], [-1.39, 5.41, 31.28], [-3.93, 4.66, 31.29], [-8.73, 6.17, 31.14], [-6.94, 3.89, 31.12], [-1.72, 2.8, 30.34], [-3.62, 0.55, 30.29], [-9.15, 1.99, 30.15], [-6.55, 1.36, 30.14], [-10.98, 0.27, 29.23], [-4.69, 3.07, 29.35], [-7.85, 5.02, 29.46], [-9.96, 4.42, 29.18], [-5.75, 5.64, 29.13], [-2.67, 5.04, 28.76], [-8.28, 6.79, 28.27], [-7.42, 3.26, 28.26], [-1.37, 3.47, 28.09], [-4.03, 6.56, 28.03], [-2.66, 1.66, 27.96], [-5.56, 1.27, 27.41], [-10.14, 2.21, 27.33], [-5.34, 4.47, 26.71], [-10.23, 5.33, 26.69], [-7.87, 1.68, 26.76]], "largest_force_eV_per_A": 0.065}, "notes_on_the_results": {"warnings": ["HfO₂'s bare levels, and so the dipole, are those of its partly filled plane, and may be far from a real surface's. So may the line-up, where the crystals hardly bond.", "The joined cell has rearranged, moving an atom of O in HfO₂ by 2.2 Å and an atom of Al in Ta₃Al₂C by 1.3 Å, and another search could end elsewhere."]}, "run_times": ["structure search with the learned potential PET-MAD and D3 (192 atoms): 338 s on 16 vCPUs (Intel Xeon).", "r²SCAN+rVV10 potentials and edges of a bulk crystal in our DFT code (12 atoms): 13 s on 16 vCPUs (AMD EPYC).", "HSE06 band edges of a bulk crystal in our DFT code (12 atoms): 9 s on 16 vCPUs (AMD EPYC).", "r²SCAN+rVV10 relaxation of a slab in our DFT code, 9 runs (72 to 192 atoms): 178 to 3,881 s each on 16 vCPUs (Intel Xeon).", "r²SCAN+rVV10 single point of a slab in our DFT code, 3 runs (192 atoms): 431 to 543 s each on 60 vCPUs (AMD EPYC, Intel Xeon).", "r²SCAN+rVV10 single point of a slab in our DFT code, 4 runs (72 to 120 atoms): 87 to 523 s each on 16 vCPUs (Intel Xeon)."]}